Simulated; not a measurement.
{"property": "binding of a point defect to a dislocation", "host": "Ir", "host_structure": "fcc", "dislocation": "1/2⟨110⟩ edge dislocation", "burgers_vector": "1/2⟨110⟩, 2.71 Å long", "line": "⟨112⟩", "glide_plane": "{111}", "defect": "interstitial C", "series": ["Interstitials at the 1/2⟨110⟩ edge dislocation in Ir, by defect", "Interstitial C at the dislocations of Ir, by dislocation", "Interstitial C at the 1/2⟨110⟩ edge dislocation in fcc elements, by host"], "definition": "The defect's energy in the perfect crystal less that at its best place found at the core, each over the same cell without it, so that a positive value means attraction. The defect is defined by the atoms added and removed, and may take any shape.", "cell": "A periodic cell of 744 atoms, 9.4 Å long along the line, has two straight dislocations of opposite sign. Each lies 24 Å from the nearest other, and the cell was strained to cancel its mean normal stresses across the line, which leaves shear stresses of up to 1.7 GPa. Like dislocations repeat every 42 Å on a glide plane, which makes a split or spread core narrower than a lone one. One dislocation takes the defect.", "method": "Plane-wave PAW DFT in our DFT code, at 0 K, with no vibrations or spin–orbit coupling. Every run has a cutoff of 330 eV (the middle of its fade, and below the program's default for many elements), with our DFT code's larger frozen core for Ir, and Gaussian smearing of 0.25 eV. PBEsol relaxed the structures, at its own lattice. The values in r²SCAN and RPBE are single points on those, scaled to each one's own volume. Each supercell's energy follows our DFT code's search for lower electronic states, magnetic ones included. The reference is a perfect supercell of 288 atoms with the same length along the line. Forces are under 0.02 eV/Å, with the atoms over 11 Å across the line from the defect held, on a 1×1×2 k-mesh that is shifted by a quarter step. Half-shifted meshes of 2×2×7 and 3×3×7 in the two cells, run from the same moments with no new search, change PBEsol's binding by -0.03 eV, which is added to each method's value. They also decide between places within 0.08 eV.", "search": "At the core the learned potential PET-MAD made 72 relaxations, from unlike hollows and other places and from random leaps. DFT relaxed 4 structures: the lowest of those. The perfect crystal was searched likewise, with 1 in DFT.", "known_errors": "This kind of calculation narrowly missed its check against measurements. r²SCAN gave 9 of 13 bindings within a factor of 1.5 (median error 18%), while H in Al, N in Fe, O in Ta and Ag in Al were 36 to 70% too weak. Differences between like cases had 13 of 16 signs right, but a median error of 53%, where 50% was allowed. That covers only the hosts Al, Fe, Ni, Cu, Ag, Ta and W. In a test with embedded-atom potentials, this cell bound a vacancy 16% more strongly in Al and 26% more strongly in Cu than a cell over twice as wide. In 5 DFT repeats, a line at least half as long again changed the binding by 0.015 eV (3%) on average. In 11 random cases, a search twice as wide and from another seed changed none by over 0.03 eV (3%). On nine bindings in Al, Cu, Mo and W, eight of them in smaller cells, r²SCAN in VASP differed by 0.012 eV (2%) on average, and by at most 0.035 eV (9%). On 27 in Al, Nb and Ta it differed by 0.029 eV (4%) on average, and most for Fe, whose moments differed too: by 0.12 eV (14%) in Ta, and by 0.23 eV in Nb, where our DFT code found no binding. In 58 tests of r²SCAN, PBEsol and RPBE on small cells, these settings gave forces within 0.5% of those at 600 eV with the default cores.", "binding_energy_eV": {"PBEsol": 1.61, "r²SCAN": 1.85, "RPBE": 1.54}, "agreement": "All find attraction. They span 0.31 eV, or 19% of their mean size.", "by_place": {"about": "PBEsol's binding at each unlike place that it relaxed, on the relaxations' mesh, plus the finer meshes' change of the best place's binding. So the other rows can be 0.1 eV off.", "columns": ["x from the core's middle (Å)", "y", "the clean site's volume (% over the crystal's)", "nearest atoms", "binding (eV)"], "rows": [[-3.0, 2.0, 6.4, "5 Ir at 1.98–2.16 Å", 1.61], [2.9, 1.5, 5.7, "4 Ir at 1.94–2.00 Å", 1.63], [4.1, 0.9, 2.7, "4 Ir at 1.93–2.00 Å", 1.33]]}, "structures_in_PBEsol": {"about": "Of the main states. Atoms are given in Å from the guest, with z along the line, and at the core y normal to {111}. The crystal's nearest neighbours are 2.71 Å apart. An interstitial's clean site is the six nearest atoms of the clean cell. A Löwdin charge depends on its basis, and suits only a comparison of the two places.", "clean_core": {"atoms_unlike_the_crystal's_by_common_neighbour_analysis_in_4.69_ang_of_line": {"hcp": 8, "other": 9}}, "at_the_core": {"ang_from_the_core's_middle": 3.6, "side": "away from the extra half-plane (stretched)", "clean_site's_Voronoi_volume_percent_over_the_crystal's": 6.4, "nearest_atoms": "5 Ir at 1.98–2.16 Å", "host_atoms_that_moved_over_0.3_bonds": 0, "Lowdin_charge_e": -0.66, "moment_added_to_the_cell_muB": 0.0, "atoms": ["C 0.00 0.00 0.00", "Ir 1.61 -0.70 0.91", "Ir -0.50 -0.68 -1.82", "Ir -0.14 1.43 1.43", "Ir -1.90 -0.63 0.56", "Ir 1.35 1.36 -0.99", "Ir -1.77 1.58 -1.07", "Ir -1.05 -2.95 -0.39", "Ir 1.51 -2.92 -0.45", "Ir -0.03 -0.65 3.28", "Ir 3.01 -0.68 -1.52", "Ir 0.23 -2.89 1.91", "Ir 3.00 1.46 1.44", "Ir -0.06 3.63 -0.27", "Ir -0.30 1.43 -3.44", "Ir -3.13 1.63 1.29", "Ir -3.33 -0.54 -1.86", "Ir 0.25 -2.97 -2.77"]}, "in_the_perfect_crystal": {"nearest_atoms": "6 Ir at 2.02–2.03 Å", "host_atoms_that_moved_over_0.3_bonds": 0, "Lowdin_charge_e": -0.68, "moment_added_to_the_cell_muB": 0.0, "atoms": ["C 0.00 0.00 0.00", "Ir 0.00 1.17 1.65", "Ir 0.00 -1.17 -1.65", "Ir -1.43 1.17 -0.82", "Ir 1.43 -1.17 0.82", "Ir -1.43 -1.17 0.83", "Ir 1.43 1.17 -0.82", "Ir 0.00 1.12 -3.16", "Ir 0.00 -1.12 3.16", "Ir -2.75 -1.12 -1.58", "Ir -2.75 1.12 1.58", "Ir 0.00 3.36 0.00", "Ir 2.75 1.12 1.58", "Ir 2.75 -1.12 -1.58", "Ir 0.00 -3.36 0.00"]}}, "run_times": ["PBEsol relaxation of the host alone in the dipole's cell, with a search for lower electronic states, in our DFT code (744 atoms): 332 s on one H200.", "a search of a defect's sites and shapes, with the learned potential PET-MAD, 2 runs (288 to 744 atoms): 269 to 547 s each on 16 vCPUs (AMD EPYC).", "PBEsol relaxation of the defect in the dipole's cell, with a search for lower electronic states, in our DFT code, 3 runs (745 atoms): 314 to 381 s each on one H200.", "PBEsol relaxation of the defect in the dipole's cell, with a search for lower electronic states, in our DFT code (745 atoms): 332 s on one H100.", "PBEsol single point of the host alone in the dipole's cell, on a finer mesh, in our DFT code (744 atoms): 432 s on one H100.", "PBEsol single point of the defect in the dipole's cell, on a finer mesh, in our DFT code, 2 runs (745 atoms): 424 to 433 s each on one H100.", "r²SCAN single point of the defect in the dipole's cell, with a search for lower electronic states, in our DFT code (745 atoms): 447 s on one H200.", "r²SCAN single point of the host alone in the dipole's cell, with a search for lower electronic states, in our DFT code (744 atoms): 437 s on one H100.", "RPBE single point of the defect in the dipole's cell, with a search for lower electronic states, in our DFT code (745 atoms): 270 s on one H200.", "RPBE single point of the host alone in the dipole's cell, with a search for lower electronic states, in our DFT code (744 atoms): 259 s on one H100.", "PBEsol relaxation of the host alone in the perfect supercell, with a search for lower electronic states, in our DFT code (288 atoms): 1,248 s on 16 vCPUs (AMD EPYC).", "PBEsol relaxation of the defect in the perfect supercell, with a search for lower electronic states, in our DFT code (289 atoms): 1,493 s on 16 vCPUs (AMD EPYC).", "PBEsol single point of the host alone in the perfect supercell, on a finer mesh, in our DFT code (288 atoms): 49 s on one H200.", "PBEsol single point of the defect in the perfect supercell, on a finer mesh, in our DFT code (289 atoms): 46 s on one H200.", "r²SCAN single point of the defect in the perfect supercell, with a search for lower electronic states, in our DFT code (289 atoms): 1,753 s on 16 vCPUs (AMD EPYC).", "r²SCAN single point of the host alone in the perfect supercell, with a search for lower electronic states, in our DFT code (288 atoms): 2,017 s on 16 vCPUs (AMD EPYC).", "RPBE single point of the defect in the perfect supercell, with a search for lower electronic states, in our DFT code (289 atoms): 1,297 s on 16 vCPUs (AMD EPYC).", "RPBE single point of the host alone in the perfect supercell, with a search for lower electronic states, in our DFT code (288 atoms): 1,355 s on 16 vCPUs (AMD EPYC)."]}